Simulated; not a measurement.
{"material": "P-3m1 PdTe₂(0001) on R-3c LaAlO₃(0001)", "family": "metals on semiconductors and insulators", "design": {"substrate": "LaAlO3", "film": "PdTe2", "fit": 1}, "method": "One abrupt interface between two stoichiometric slabs in vacuum, at 0 K, with the film strained to the substrate. Indices are on the axes of each space group's standard setting. Each crystal was relaxed beforehand in r²SCAN+rVV10 in VASP. The learned potential PET-MAD ranked its faces and endings, and with D3 chose the arrangement, and but for magnetic metals and some other magnets set the film's thinning and inner displacements and each slab's far face, which DFT holds as they are. r²SCAN+rVV10 in our DFT code (PAW, 480 eV, dipole correction) relaxed up to 6 Å on each side of the interface, and the same atoms of each slab alone, for up to three pairs of endings. The values are those of the pair with the highest work of separation less the cost of its two cuts, which is the potential's less what the bare slabs gain in DFT. Band edges are those of the unstrained bulk crystals in HSE06, plus any spin–orbit shift from r²SCAN in VASP, lined up by the atoms' potentials in each slab's middle, and followed to the interface along any field there.", "check_against_measurements": {"summary": "The barriers were compared with published measurements on 249 pairs, whatever face was measured and with a pair's two barriers related by its measured gap, and were 0.45 eV off for electrons and 0.53 for holes (root mean square), with the largest misses on wide gaps. Their differences between two substrates under one metal beat predicting none, though for electrons only narrowly without the gaps of over 5 eV, but those between two metals on one substrate didn't: they were 0.44 eV off against 0.38, though 70% of those measured at 0.2 eV or more had the right sign. The works were compared with those of 62 pairs, mostly from liquid drops on ceramics or glass and then raised by 28% (the median by which the solid metals' calculated surface energies exceed their liquids' measured surface tensions), and were 0.76 J/m² too high on average, most of all on nitrides, SiC and diamond, and their differences were worse than predicting none (1.04 against 0.54 J/m²). The dipole is unchecked. Where two metals' barriers were calculated to differ by 0.65 eV or more, the measured difference was typically a third of that, so a ranking of metals is the calculation's, and may not hold in real contacts. The 25 electron barriers that were calculated at 0.6 eV or less, with 1.5 eV or more for holes, were 0.5 eV too low on average. About a fifth of the library was added after this comparison: most of its magnets, ordered alloys and semimetals, every crystal of over 24 atoms, and those with Pr, Nd or a noble gas. Eleven electron barriers with those metals, seven of them Cr's, were then 0.77 eV off, or 0.43 without Cr on BN, which was 2.2 eV too low. Three more were stopped unfinished.", "properties": {"electron barrier": {"bar": "missed, with an error in a change of substrate of 0.63 eV, against a bar of 0.40 and 1.31 for predicting no change", "least_change_taken_as_resolved": "0.65 eV"}, "hole barrier": {"bar": "missed, with an error in a change of substrate of 0.80 eV, against a bar of 0.40 and 1.71 for predicting no change", "least_change_taken_as_resolved": "0.8 eV"}}, "failed": {"a barrier's change between two metals on one substrate": "an error of 0.44 eV, against a bar of 0.40 and 0.38 for predicting no change", "work of separation": "an error in a change of 1.04 J/m², against a bar of 0.45 and 0.54 for predicting no change"}}, "known_limit": "Against measurements of liquid metals on crystals with a gap, this method's works of separation did worse than predicting no change. They are those of ideal, clean faces, and can be many times the measured ones, above all on diamond, SiC and nitrides.", "warnings": ["Nothing tests how far the two crystals would react in time, or whether this interface could be grown. Other faces, endings or oxygen contents can give very different values."], "caution": "Some of these results are doubtful; see the notes after them.", "substrate": {"formula": "LaAlO3", "space_group": "R-3c", "lattice_lengths_A": [5.35, 5.35, 13.066], "face": "(0001)", "cells_in_the_ending": 2, "outer_planes_before_relaxing": "LaO₃, Al₂ at 1.1 Å, La₂O₆ at 2.2 Å", "on_the_relaxed_bare_face": "each element's outermost atom lies at a depth of 0.0 Å for O, 0.2 Å for La and 1.4 Å for Al", "hse06_gap_eV": 5.24, "r2scan_rvv10_gap_without_spin_orbit_coupling_eV": 4.34, "spin_orbit_coupling_included": true, "bare_ionisation_energy_eV": 7.07, "bare_electron_affinity_eV": 1.82}, "film": {"formula": "PdTe2", "space_group": "P-3m1", "lattice_lengths_A": [4.056, 4.056, 5.169], "face": "(0001)", "cells_in_the_ending": 1, "outer_planes_before_relaxing": "Te, Pd at 1.4 Å, Te at 2.7 Å", "on_the_relaxed_bare_face": "each element's outermost atom lies at a depth of 0.0 Å for Te and 1.4 Å for Pd", "note": "The lattice lengths are the unstrained crystal's, and the bare levels the strained film's.", "bare_work_function_eV": 4.88}, "fit": "7 cells of PdTe₂(0001) on 4 of LaAlO₃(0001), with [5-4-10] along [11-20], in 99.1 Å² and 243 atoms; the film is strained by −0.3% and −0.3% in the plane and +0.6% along its normal", "values": {"electron_barrier_eV": 2.55, "hole_barrier_eV": 2.69, "work_of_separation_J_per_m2": 0.35, "shortest_distance_across_A": 2.84, "interface_dipole_eV": 0.51}, "standard_errors": {}, "definitions": {"electron_barrier_eV": "The substrate's conduction edge less the Fermi level.", "hole_barrier_eV": "The Fermi level less the substrate's valence edge.", "work_of_separation_J_per_m2": "The energy to part the interface into two relaxed slabs, with the film still strained.", "shortest_distance_across_A": "The shortest distance between an atom of the substrate and one of the film.", "interface_dipole_eV": "How far joining raises the film's levels against the substrate's, from where a common vacuum level puts them."}, "search": ["the learned potential PET-MAD, with D3's dispersion, relaxed 32 placings, and has a work of separation of 0.39 J/m² for this one", "LaAlO₃(0001) is made neutral by a partly filled outer plane, and ends, before relaxing and in 2 cells of its face, in LaO₃, Al₂ at 1.1 Å, La₂O₆ at 2.2 Å", "PdTe₂ ends, before relaxing and in one cell of its face, in Te, Pd at 1.4 Å, Te at 2.7 Å"], "other_endings": [], "bonding": "shortest distance across 2.84 Å (Te–O, the film's atom first); contacts within 1.17 times their covalent radii and 0.7 Å of both atoms' shortest: Te–La 3.0 per nm² at 3.29–3.75 Å", "structure": {"cell_A": [[-10.699, 0.0, 0.0], [5.35, -9.266, 0.0], [0.0, 0.0, 50.4]], "symbols": "La O O O Al Al La O O O La O O O Al Al La O O O La O O O Al Al La O O O La O O O Al Al La O O O La O O O Al Al La O O O La O O O Al Al La O O O La O O O Al Al La O O O La O O O Al Al La O O O La O O O Al Al O O La O La O O O Al Al La O O O La O O O Al Al La O O O La O O O Al Al La O O O La O O O Al Al La O O O La O O O Al Al La O O O La O O O Al Al La O O O La O O O Al Al La O O O La O O O Al Al La O O O La O O O Al Al O O La O Te Pd Te Te Pd Te Te Pd Te Te Pd Te Te Pd Te Te Pd Te Te Pd Te Te Pd Te Te Pd Te Te Pd Te Te Pd Te Te Pd Te Te Pd Te Te Pd Te Te Pd Te Te Pd Te Te Pd Te Te Pd Te Te Pd Te Te Pd Te Te Pd Te", "substrate_atoms": 180, "positions_from_the_learned_potential_A": [[-5.33, -2.93, 7.57], [-6.63, -4.9, 7.88], [-3.92, -5.58, 7.74], [-3.28, -2.03, 7.31], [-0.04, -6.23, 8.85], [-5.38, -5.93, 8.75], [-7.98, -4.64, 9.73], [-1.47, -6.82, 9.77], [-4.11, -7.17, 9.71], [-5.1, -4.64, 9.98], [-2.71, -4.64, 9.82], [-9.33, -2.22, 9.74], [-1.44, -2.46, 9.71], [0.15, -4.67, 9.65], [-2.7, -7.7, 10.9], [0.02, -3.1, 10.7], [-2.63, -1.51, 11.99], [-6.63, -3.95, 11.97], [-3.93, -3.63, 12.0], [-2.88, -6.12, 11.9], [-5.4, -6.22, 11.95], [-1.27, -3.99, 11.89], [1.37, -3.77, 11.93], [-0.12, -1.54, 11.89], [-8.02, -4.63, 13.01], [-2.69, -4.62, 13.02], [-2.67, -7.72, 14.11], [1.26, -5.27, 14.11], [-1.41, -5.54, 14.11], [-2.52, -3.09, 14.11], [-0.0, -3.09, 14.11], [-4.09, -5.27, 14.11], [-6.76, -5.54, 14.11], [-5.2, -7.72, 14.11], [-0.0, -6.18, 15.2], [-5.35, -6.18, 15.2], [-0.0, -0.0, 16.29], [-3.94, -2.45, 16.29], [-1.26, -2.19, 16.29], [-0.15, -4.63, 16.29], [-2.67, -4.63, 16.29], [1.41, -2.45, 16.29], [-3.94, -6.82, 16.29], [-5.5, -4.63, 16.29], [-2.67, -7.72, 17.37], [-0.0, -3.09, 17.37], [-0.0, -6.18, 18.46], [-4.09, -8.36, 18.46], [1.26, -3.99, 18.46], [0.15, -1.54, 18.46], [-5.35, -6.18, 18.46], [-1.41, -3.73, 18.46], [-4.09, -3.99, 18.46], [-2.52, -6.18, 18.46], [2.67, -4.63, 19.55], [-2.67, -4.63, 19.55], [-2.67, -7.72, 20.64], [-1.26, -0.9, 20.64], [-6.61, -5.27, 20.64], [-5.5, -7.72, 20.64], [-0.0, -3.09, 20.64], [-3.94, -5.54, 20.64], [-1.26, -5.27, 20.64], [-2.83, -3.09, 20.64], [0.01, -6.2, 21.74], [-5.35, -6.18, 21.74], [-7.98, -4.59, 22.8], [-1.41, -6.83, 22.87], [-4.04, -7.03, 22.82], [-5.24, -4.63, 22.86], [-2.72, -4.67, 22.76], [1.28, -2.23, 22.75], [-1.43, -2.57, 22.74], [0.2, -4.7, 22.86], [-5.38, -3.08, 24.04], [0.03, -3.11, 23.85], [-2.64, -1.54, 24.91], [-6.72, -3.96, 25.03], [-3.93, -3.73, 25.01], [-2.83, -6.15, 25.12], [-5.41, -6.17, 25.03], [-1.22, -3.99, 24.98], [1.44, -3.63, 25.02], [-0.24, -1.51, 24.71], [2.68, -4.89, 26.0], [-2.67, -4.58, 25.88], [1.16, -5.23, 26.95], [-2.23, -4.06, 27.44], [-0.07, -3.17, 27.24], [-6.8, -5.93, 26.88], [-2.65, -7.56, 7.57], [-9.3, -0.27, 7.88], [-6.59, -0.94, 7.74], [-0.6, -6.67, 7.31], [-2.71, -1.59, 8.85], [-8.06, -1.29, 8.75], [-10.66, -0.0, 9.73], [-4.15, -2.18, 9.77], [-6.78, -2.53, 9.71], [-7.77, -0.01, 9.98], [-5.39, -0.01, 9.82], [-6.66, -6.85, 9.74], [1.24, -7.09, 9.71], [-2.52, -0.04, 9.65], [-5.38, -3.07, 10.9], [2.7, -7.73, 10.7], [0.04, -6.15, 11.99], [-3.96, -8.58, 11.97], [-1.26, -8.26, 12.0], [-5.56, -1.49, 11.9], [-8.07, -1.58, 11.95], [1.41, -8.62, 11.89], [4.05, -8.4, 11.93], [2.55, -6.18, 11.89], [-5.35, -9.26, 13.01], [-0.01, -9.25, 13.02], [-5.35, -3.09, 14.11], [-1.41, -0.64, 14.11], [-4.09, -0.9, 14.11], [0.15, -7.72, 14.11], [2.67, -7.72, 14.11], [-6.76, -0.64, 14.11], [-9.44, -0.9, 14.11], [-7.87, -3.09, 14.11], [-2.67, -1.54, 15.2], [-8.02, -1.54, 15.2], [2.67, -4.63, 16.29], [-1.26, -7.08, 16.29], [1.41, -6.82, 16.29], [-2.83, -0.0, 16.29], [-5.35, -0.0, 16.29], [4.09, -7.08, 16.29], [-6.61, -2.19, 16.29], [-8.17, -0.0, 16.29], [-5.35, -3.09, 17.37], [2.67, -7.72, 17.37], [-2.67, -1.54, 18.46], [-6.76, -3.73, 18.46], [3.94, -8.62, 18.46], [2.83, -6.18, 18.46], [-8.02, -1.54, 18.46], [1.26, -8.36, 18.46], [-1.41, -8.62, 18.46], [-5.2, -1.54, 18.46], [-0.0, -0.0, 19.55], [-5.35, -0.0, 19.55], [-5.35, -3.09, 20.64], [1.41, -5.54, 20.64], [-9.29, -0.64, 20.64], [-8.17, -3.09, 20.64], [2.67, -7.72, 20.64], [-6.61, -0.9, 20.64], [-3.94, -0.64, 20.64], [-0.15, -7.72, 20.64], [-2.66, -1.57, 21.73], [-8.02, -1.55, 21.74], [-5.3, -9.22, 22.79], [-4.09, -2.19, 22.84], [-6.73, -2.41, 22.83], [-7.9, -0.0, 22.86], [-5.39, -0.03, 22.77], [3.96, -6.88, 22.78], [1.26, -7.2, 22.74], [-2.47, -0.07, 22.86], [-2.69, -7.71, 24.06], [2.7, -7.74, 23.87], [0.05, -6.16, 24.95], [-4.04, -8.59, 24.99], [-1.24, -8.35, 25.08], [-5.49, -1.51, 25.1], [-8.05, -1.55, 25.02], [1.47, -8.61, 24.99], [4.11, -8.27, 25.06], [2.43, -6.14, 24.72], [0.04, -0.25, 25.96], [0.05, -9.22, 25.91], [-1.42, -0.73, 26.94], [0.62, -8.84, 27.47], [2.74, -7.96, 27.3], [-9.42, -1.26, 26.84], [-7.12, -2.09, 43.09], [-7.89, -4.29, 41.71], [-5.59, -3.85, 40.36], [-7.12, -2.09, 37.89], [-7.89, -4.3, 36.52], [-5.6, -3.86, 35.14], [-7.11, -2.03, 32.71], [-7.86, -4.29, 31.41], [-5.64, -3.83, 29.92], [-2.54, -7.38, 43.09], [-8.65, -0.32, 41.71], [-1.01, -9.15, 40.36], [-2.54, -7.39, 37.89], [-8.65, -0.33, 36.52], [-1.01, -9.15, 35.14], [-2.56, -7.36, 32.63], [-8.65, -0.29, 31.32], [-1.02, -9.12, 29.92], [1.29, -8.7, 43.09], [-4.83, -1.65, 41.71], [-2.54, -1.21, 40.36], [1.28, -8.71, 37.89], [-4.83, -1.65, 36.52], [-2.54, -1.21, 35.14], [1.31, -8.75, 32.71], [-4.85, -1.64, 31.3], [-2.57, -1.22, 29.96], [-3.3, -3.41, 43.09], [-4.06, -5.62, 41.71], [-1.77, -5.18, 40.36], [-3.3, -3.42, 37.89], [-4.07, -5.62, 36.52], [-1.77, -5.18, 35.14], [-3.33, -3.44, 32.62], [-4.07, -5.61, 31.22], [-1.71, -5.23, 29.9], [0.52, -4.73, 43.09], [-0.24, -6.94, 41.71], [2.05, -6.5, 40.36], [0.52, -4.74, 37.89], [-0.25, -6.95, 36.52], [2.05, -6.5, 35.14], [0.48, -4.74, 32.73], [-0.26, -6.96, 31.38], [2.02, -6.46, 30.1], [-6.36, -6.06, 43.09], [3.58, -8.26, 41.71], [-4.83, -7.82, 40.36], [-6.36, -6.06, 37.89], [3.58, -8.27, 36.52], [-4.83, -7.83, 35.14], [-6.31, -6.08, 32.67], [3.58, -8.28, 31.33], [-4.87, -7.85, 29.85], [-0.24, -0.76, 43.09], [-1.01, -2.97, 41.71], [1.28, -2.53, 40.36], [-0.25, -0.77, 37.89], [-1.01, -2.97, 36.52], [1.28, -2.53, 35.14], [-0.27, -0.78, 32.7], [-1.01, -2.99, 31.3], [1.36, -2.53, 30.08]], "relaxed_positions_A": [[-5.33, -2.93, 7.57], [-6.63, -4.9, 7.88], [-3.92, -5.58, 7.74], [-3.28, -2.03, 7.31], [-0.04, -6.23, 8.85], [-5.38, -5.93, 8.75], [-7.98, -4.64, 9.73], [-1.47, -6.82, 9.77], [-4.11, -7.17, 9.71], [-5.1, -4.64, 9.98], [-2.71, -4.64, 9.82], [-9.33, -2.22, 9.74], [-1.44, -2.46, 9.71], [0.15, -4.67, 9.65], [-2.7, -7.7, 10.9], [0.02, -3.1, 10.7], [-2.63, -1.51, 11.99], [-6.63, -3.95, 11.97], [-3.93, -3.63, 12.0], [-2.88, -6.12, 11.9], [-5.4, -6.22, 11.95], [-1.27, -3.99, 11.89], [1.37, -3.77, 11.93], [-0.12, -1.54, 11.89], [-8.02, -4.63, 13.01], [-2.69, -4.62, 13.02], [-2.67, -7.72, 14.11], [1.26, -5.27, 14.11], [-1.41, -5.54, 14.11], [-2.52, -3.09, 14.11], [0.0, -3.09, 14.11], [-4.09, -5.27, 14.11], [-6.76, -5.54, 14.11], [-5.2, -7.72, 14.11], [0.0, -6.18, 15.2], [-5.35, -6.18, 15.2], [0.0, 0.0, 16.29], [-3.94, -2.45, 16.29], [-1.26, -2.19, 16.29], [-0.15, -4.63, 16.29], [-2.67, -4.63, 16.29], [1.41, -2.45, 16.29], [-3.94, -6.82, 16.29], [-5.5, -4.63, 16.29], [-2.67, -7.72, 17.37], [0.0, -3.09, 17.37], [0.0, -6.18, 18.46], [-4.09, -8.36, 18.46], [1.26, -3.99, 18.46], [0.15, -1.54, 18.46], [-5.35, -6.18, 18.46], [-1.41, -3.73, 18.46], [-4.09, -3.99, 18.46], [-2.52, -6.18, 18.46], [2.67, -4.63, 19.55], [-2.67, -4.63, 19.55], [-2.67, -7.72, 20.64], [-1.26, -0.9, 20.64], [-6.61, -5.27, 20.64], [-5.5, -7.72, 20.64], [0.0, -3.09, 20.64], [-3.94, -5.54, 20.64], [-1.26, -5.27, 20.64], [-2.83, -3.09, 20.64], [0.01, -6.2, 21.74], [-5.35, -6.18, 21.75], [-7.98, -4.6, 22.81], [-1.41, -6.83, 22.87], [-4.04, -7.04, 22.83], [-5.24, -4.64, 22.87], [-2.71, -4.67, 22.77], [1.28, -2.23, 22.77], [-1.42, -2.57, 22.75], [0.21, -4.7, 22.87], [-5.38, -3.08, 24.04], [0.03, -3.11, 23.86], [-2.65, -1.55, 24.95], [-6.72, -3.96, 25.03], [-3.92, -3.73, 25.02], [-2.82, -6.15, 25.14], [-5.39, -6.17, 25.05], [-1.22, -4.0, 25.0], [1.44, -3.63, 25.04], [-0.25, -1.52, 24.74], [2.67, -4.88, 26.0], [-2.66, -4.57, 25.9], [1.17, -5.26, 26.96], [-2.21, -4.01, 27.44], [-0.04, -3.18, 27.21], [-6.8, -5.9, 26.89], [-2.65, -7.56, 7.57], [-9.3, -0.27, 7.88], [-6.59, -0.94, 7.74], [-0.6, -6.67, 7.31], [-2.71, -1.59, 8.85], [-8.06, -1.29, 8.75], [-10.66, -0.0, 9.73], [-4.15, -2.18, 9.77], [-6.78, -2.53, 9.71], [-7.77, -0.01, 9.98], [-5.39, -0.01, 9.82], [-6.66, -6.85, 9.74], [1.24, -7.09, 9.71], [-2.52, -0.04, 9.65], [-5.38, -3.07, 10.9], [2.7, -7.73, 10.7], [0.04, -6.15, 11.99], [-3.96, -8.58, 11.97], [-1.26, -8.26, 12.0], [-5.56, -1.49, 11.9], [-8.07, -1.58, 11.95], [1.41, -8.62, 11.89], [4.05, -8.4, 11.93], [2.55, -6.18, 11.89], [-5.35, -9.26, 13.01], [-0.01, -9.25, 13.02], [-5.35, -3.09, 14.11], [-1.41, -0.64, 14.11], [-4.09, -0.9, 14.11], [0.15, -7.72, 14.11], [2.67, -7.72, 14.11], [-6.76, -0.64, 14.11], [-9.44, -0.9, 14.11], [-7.87, -3.09, 14.11], [-2.67, -1.54, 15.2], [-8.02, -1.54, 15.2], [2.67, -4.63, 16.29], [-1.26, -7.08, 16.29], [1.41, -6.82, 16.29], [-2.83, 0.0, 16.29], [-5.35, 0.0, 16.29], [4.09, -7.08, 16.29], [-6.61, -2.19, 16.29], [-8.17, 0.0, 16.29], [-5.35, -3.09, 17.37], [2.67, -7.72, 17.37], [-2.67, -1.54, 18.46], [-6.76, -3.73, 18.46], [3.94, -8.62, 18.46], [2.83, -6.18, 18.46], [-8.02, -1.54, 18.46], [1.26, -8.36, 18.46], [-1.41, -8.62, 18.46], [-5.2, -1.54, 18.46], [0.0, 0.0, 19.55], [-5.35, 0.0, 19.55], [-5.35, -3.09, 20.64], [1.41, -5.54, 20.64], [-9.29, -0.64, 20.64], [-8.17, -3.09, 20.64], [2.67, -7.72, 20.64], [-6.61, -0.9, 20.64], [-3.94, -0.64, 20.64], [-0.15, -7.72, 20.64], [-2.66, -1.57, 21.74], [-8.02, -1.55, 21.74], [-5.3, -9.23, 22.8], [-4.09, -2.19, 22.86], [-6.73, -2.41, 22.83], [-7.9, -0.0, 22.87], [-5.38, -0.03, 22.78], [3.96, -6.87, 22.79], [1.26, -7.2, 22.75], [-2.47, -0.07, 22.88], [-2.69, -7.71, 24.05], [2.7, -7.74, 23.88], [0.04, -6.17, 24.97], [-4.04, -8.59, 25.0], [-1.23, -8.36, 25.06], [-5.48, -1.51, 25.12], [-8.04, -1.54, 25.03], [1.47, -8.62, 25.01], [4.12, -8.27, 25.07], [2.42, -6.15, 24.75], [0.03, -0.24, 25.97], [0.05, -9.22, 25.92], [-1.43, -0.7, 26.97], [0.59, -8.8, 27.48], [2.72, -7.91, 27.27], [-9.43, -1.25, 26.86], [-7.14, -2.03, 43.11], [-7.91, -4.23, 41.74], [-5.62, -3.79, 40.39], [-7.15, -2.03, 37.92], [-7.91, -4.24, 36.54], [-5.62, -3.8, 35.17], [-7.1, -2.04, 32.76], [-7.85, -4.27, 31.46], [-5.61, -3.82, 29.96], [-2.56, -7.32, 43.11], [-8.67, -0.26, 41.74], [-1.03, -9.09, 40.39], [-2.56, -7.33, 37.92], [-8.67, -0.27, 36.54], [-1.03, -9.09, 35.17], [-2.55, -7.36, 32.69], [-8.65, -0.28, 31.39], [-1.03, -9.12, 29.97], [1.26, -8.64, 43.11], [-4.85, -1.59, 41.74], [-2.56, -1.15, 40.39], [1.26, -8.65, 37.92], [-4.85, -1.59, 36.54], [-2.56, -1.15, 35.17], [1.3, -8.74, 32.74], [-4.85, -1.63, 31.36], [-2.56, -1.22, 29.99], [-3.32, -3.35, 43.11], [-4.09, -5.56, 41.74], [-1.8, -5.12, 40.39], [-3.32, -3.36, 37.92], [-4.09, -5.56, 36.54], [-1.8, -5.12, 35.17], [-3.32, -3.43, 32.67], [-4.08, -5.61, 31.3], [-1.73, -5.23, 29.96], [0.5, -4.67, 43.11], [-0.26, -6.88, 41.74], [2.03, -6.44, 40.39], [0.5, -4.68, 37.92], [-0.27, -6.89, 36.54], [2.03, -6.44, 35.17], [0.48, -4.73, 32.77], [-0.26, -6.95, 31.42], [2.02, -6.43, 30.13], [-6.38, -6.0, 43.11], [3.56, -8.2, 41.74], [-4.85, -7.76, 40.39], [-6.38, -6.0, 37.92], [3.55, -8.21, 36.54], [-4.85, -7.77, 35.17], [-6.33, -6.08, 32.73], [3.57, -8.27, 31.36], [-4.83, -7.83, 29.92], [-0.26, -0.7, 43.11], [-1.03, -2.91, 41.74], [1.26, -2.47, 40.39], [-0.27, -0.71, 37.92], [-1.03, -2.91, 36.54], [1.26, -2.47, 35.17], [-0.28, -0.77, 32.74], [-1.01, -2.98, 31.35], [1.38, -2.51, 30.11]], "largest_force_eV_per_A": 0.025}, "notes_on_the_results": {"warnings": ["LaAlO₃'s bare levels, and so the dipole, are those of its partly filled plane, and may be far from a real surface's. So may the line-up, where the crystals hardly bond.", "The joined cell has rearranged, moving an atom of O in LaAlO₃ by 1.2 Å, and another search could end elsewhere."]}, "run_times": ["structure search with the learned potential PET-MAD and D3 (243 atoms): 852 s on 16 vCPUs (AMD EPYC).", "r²SCAN+rVV10 potentials and edges of a bulk crystal in our DFT code (10 atoms): 9 s on 16 vCPUs (Intel Xeon).", "HSE06 band edges of a bulk crystal in our DFT code (10 atoms): 6 s on 16 vCPUs (AMD EPYC).", "r²SCAN+rVV10 relaxation of a slab in our DFT code, 3 runs (63 to 243 atoms): 53 to 1,958 s each on 16 vCPUs (AMD EPYC, Intel Xeon).", "r²SCAN+rVV10 single point of a slab in our DFT code (243 atoms): 670 s on 60 vCPUs (Intel Xeon).", "r²SCAN+rVV10 single point of a slab in our DFT code, 2 runs (63 to 180 atoms): 91 to 287 s each on 16 vCPUs (AMD EPYC, Intel Xeon)."]}